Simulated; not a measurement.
{"title": "Diffusion of Cr through TaB₂, as an interstitial", "series": ["Cr in conducting borides, oxides and phosphides, between the sites", "Guests in TaB₂, between the sites"], "method": "Plane-wave PAW DFT in our DFT code, in a neutral periodic cell of the ideal crystal, of fixed size, at 0 K, with no zero-point energy or spin–orbit coupling. The learned potential PET-OMat-S 1.0 proposed starting structures, and gives none of the values. r²SCAN relaxed them with quicker settings: a 2×2×2 k-mesh, a smearing of 0.2 eV, coarser grids, larger cores for a host's late metals, and plane waves that fade out around 390 eV. r²SCAN's energies are single points at those structures, on a 6×6×5 mesh (interpolated from a coarser one) with that cutoff at 510 eV and a search for lower electronic and magnetic states, and are extrapolated from a smearing of 0.1 eV to none. PBEsol, RPBE and optB86b-vdW gave single points on the coarse mesh, with spin only where r²SCAN has moments and with those structures stretched to each one's own lattice, and take r²SCAN's correction for the mesh. Tantalum has 13 valence electrons.", "search": "The potential found 19 forms and tried 85 paths between them. r²SCAN then made 23 relaxations, screened the saddles that could matter by single points, and made 14 climbing-image elastic bands, from bent starts. No saddle's vibrations were calculated. The search lets the guest push out a host atom that stays near, but adds no other defect to the ideal crystal. This is diffusion through the perfect lattice, while in a real film grain boundaries are often much faster.", "definitions": "The migration barrier is the highest saddle of the lowest path found on which the guest can travel without end, over the defect's lowest form. The highest saddle over the guest's own element is the solution energy plus the barrier. The guest comes from body-centred cubic Cr, begun antiferromagnetic, whose atoms' moments, in μB, are 2.5 in r²SCAN, 0.0 in PBEsol, 1.4 in RPBE and 0.8 in optB86b-vdW. A relaxation volume is by how much the defect would swell the crystal at a fixed shape (which the bulk modulus also assumes), and directions are on the conventional cell's three axes.", "known_errors": "Interstitials' barriers in compounds haven't been checked against measurements. In tests, a final mesh 1.6 times as dense moved 9 barriers by 0.01 eV on average (0.4% of their size, and 0.03 eV at most), and 21 vacancies' formation energies by 0.03 eV on average (1.4% of their size, and 0.13 eV at most). Cells of twice the size moved 14 barriers by 0.09 eV on average (3.0% of their size, and 0.39 eV at most), and 12 vacancies' formation energies by 0.07 eV on average (2.3% of their size, and 0.29 eV at most). VASP in our DFT code's place moved 7 barriers by 0.01 eV on average (0.3% of their size, and 0.02 eV at most), and 4 vacancies' formation energies by 0.01 eV on average (0.3% of their size, and 0.02 eV at most). The search can miss a lower path or form. Of 53 routes that a test searched again, twice as hard and with other potentials, 4 ended with a saddle or a resting form over 0.1 eV lower, and 2 with one that much higher, by up to 23% of the barrier. ", "host": {"name": "TaB₂", "structure": "AlB₂ type", "space_group": "P6/mmm (191)", "r²SCAN lattice constants, Å": [3.09, 3.09, 3.304], "r²SCAN bulk modulus, GPa": 315, "supercell": "192 sites, at least 12.36 Å from their images", "formation energy, eV per atom": {"r²SCAN": -0.68, "PBEsol": -0.71, "RPBE": -0.63, "optB86b-vdW": -0.66}, "r²SCAN mean Bader charges, e": {"Ta": 1.52, "B": -0.76}}, "values": {"migration barrier, eV": {"r²SCAN": 2.38, "PBEsol": 2.14, "RPBE": 2.41, "optB86b-vdW": 2.21}, "solution energy, eV": {"r²SCAN": 6.82, "PBEsol": 6.71, "RPBE": 6.25, "optB86b-vdW": 6.4}, "highest saddle over the guest's own element, eV": {"r²SCAN": 9.21, "PBEsol": 8.85, "RPBE": 8.66, "optB86b-vdW": 8.61}, "directions": "That barrier is for travel within the (0 0 1) plane or any equivalent.", "migration barrier in all three dimensions, eV": {"r²SCAN": 2.99, "PBEsol": 2.94, "RPBE": 2.89, "optB86b-vdW": 2.9}, "with the guest never resting on a host atom's site": {"lowest such form over the lowest of all, eV": {"r²SCAN": 1.7, "PBEsol": 1.76, "RPBE": 1.54, "optB86b-vdW": 1.6}, "migration barrier from that form, eV": {"r²SCAN": 0.69, "PBEsol": 0.37, "RPBE": 0.88, "optB86b-vdW": 0.61}}, "agreement": "r²SCAN, PBEsol, RPBE and optB86b-vdW put the migration barrier from 2.14 to 2.41 eV, a spread of 11% of r²SCAN's value."}, "rates": {"about": "Each is log₁₀ of a rate in s⁻¹, as ν exp(−E/kT) with that functional's energy. ν is 2.2 THz, the frequency in a sine-shaped well of the limiting hop's r²SCAN height, length and mass. That leaves out the entropy and the number of equivalent hops, which can add two or more decades, and an error of 0.1 eV is 0.75 decades at 400 °C.", "one interstitial's passages over the highest saddle": {"100 °C": {"r²SCAN": -19.8, "PBEsol": -16.5, "RPBE": -20.2, "optB86b-vdW": -17.5}, "400 °C": {"r²SCAN": -5.5, "PBEsol": -3.7, "RPBE": -5.7, "optB86b-vdW": -4.2}, "800 °C": {"r²SCAN": 1.2, "PBEsol": 2.3, "RPBE": 1.0, "optB86b-vdW": 2.0}}}, "the lowest form, in r²SCAN": {"form": "The guest is on a site of B, 0.11 Å from its centre. Empty or shared site: B (1.7 Å from the guest). An atom of B (1.9 Å from the guest) lies off the sites, 1.55 Å from an atom of B. An atom of B (1.9 Å from the guest) lies off the sites, 1.55 Å from an atom of B.", "guest's nearest atoms' distances, Å": {"B": [1.94, 1.94, 1.95, 1.95]}, "guest's moment, μB": 0.0, "relaxation volume, Å³": 20.3, "atoms around the guest (x y z from it, Å)": "B 1.63 1.05 0.00; B -1.63 1.05 0.00; B 0.00 -1.79 0.77; B 0.00 -1.79 -0.77; Ta 0.00 1.91 -1.73; Ta 0.00 1.91 1.73; Ta -1.62 -0.77 -1.86; Ta -1.62 -0.77 1.86; Ta 1.63 -0.77 1.86; Ta 1.63 -0.77 -1.86; B -1.43 -2.54 0.00; B 1.43 -2.54 0.00; B -3.10 0.11 0.00; B 3.10 0.11 0.00; B -1.57 2.81 0.00; B 1.57 2.81 0.00; B 0.00 0.11 -3.36; B 0.00 0.11 3.36; B -3.03 -1.67 0.00; B 3.03 -1.67 0.00"}, "the highest saddle, in r²SCAN": {"on a hop in which": "the guest moves 1.79 Å", "guest's nearest atoms' distances, Å": {"Ta": [1.99, 2.28], "B": [2.03, 2.03, 2.03, 2.03]}, "guest's Bader charge, e": 0.26, "guest's Bader volume, Å³": 8.6, "guest's moment, μB": 0.0, "relaxation volume, Å³": 19.6, "atoms around the guest (x y z from it, Å)": "Ta 1.00 -1.71 0.00; B -1.02 -0.03 -1.76; B -1.02 -0.03 1.76; B 0.55 0.88 -1.75; B 0.55 0.88 1.75; Ta -1.13 1.99 0.00; B -0.91 -1.85 -1.62; B -0.91 -1.85 1.62; B 2.07 -0.13 -1.63; B 2.07 -0.13 1.63; Ta -2.53 -0.95 0.00; Ta 2.09 1.73 0.00; B -2.55 0.84 -1.70; B -2.55 0.84 1.70; B 0.56 2.64 -1.70; B 0.56 2.64 1.70; B 0.59 -2.84 -1.82; B 0.59 -2.84 1.82; B 2.18 -1.92 -1.82; B 2.18 -1.92 1.82"}, "path": {"about": "Energies here are r²SCAN's with the quicker settings, over form A, which is the lowest with the final ones. These hops can be repeated without end, and each round advances the guest by 1.55 Å along [0 1 0] on average.", "forms": {"A": {"energy, eV": 0.0, "form": "The guest is on a site of B, 0.11 Å from its centre. Empty or shared site: B (1.7 Å from the guest). An atom of B (1.9 Å from the guest) lies off the sites, 1.55 Å from an atom of B. An atom of B (1.9 Å from the guest) lies off the sites, 1.55 Å from an atom of B."}, "B": {"energy, eV": 2.2, "form": "The guest lies off the sites, 1.65 Å from the nearest."}}, "hops": [{"from": "B", "to": "B", "in which": "the guest moves 1.79 Å", "top, eV": 2.37}]}, "notes_on_the_results": {"doubts": ["In r²SCAN this ideal crystal would gain by forming vacancies at any chemical potentials, so a real one probably differs from it, and nothing is given for an equilibrium."]}, "run_times": ["r²SCAN relaxation of the perfect supercell, in our DFT code (192 atoms): 106 s on 16 vCPUs (AMD EPYC).", "r²SCAN single points at the full cutoff, on the fine mesh with a search for lower electronic states, and on the coarse mesh, in our DFT code (192 atoms): 497 s on 32 vCPUs (AMD EPYC).", "single points in PBEsol, RPBE, optB86b-vdW, in our DFT code (192 atoms): 347 s on 8 vCPUs (AMD EPYC).", "relaxations of a reference crystal or molecule in each functional, in our DFT code, 8 runs (1 to 36 atoms): 5 to 52 s each on 8 vCPUs (AMD EPYC).", "a search for forms and paths with the learned potential PET-OMat-S 1.0, which only proposes structures (193 atoms): 1,677 s on 8 vCPUs (Intel Xeon).", "a stretch of the search for the lowest path, which is many r²SCAN relaxations and elastic bands, in our DFT code (193 atoms): 695 s on one H100.", "r²SCAN single points at the full cutoff, on the fine mesh with a search for lower electronic states, and on the coarse mesh, in our DFT code, 5 runs (193 atoms): 41 to 50 s each on one H100.", "single points in PBEsol, RPBE, optB86b-vdW, in our DFT code (193 atoms): 40 s on one H100."]}